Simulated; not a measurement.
{"reaction": "WOF2I2 + HI → WOFI3 + HF", "what": "Protolysis in the gas: the I of HI takes the place of F on W, and that leaves with its H.", "about": "One reaction of two uncharged molecules in the gas. The first is a precursor for atomic layer or chemical vapour deposition, a fragment of one or the product of its earlier exchanges, and the other a co-reactant, etchant, by-product or radical that it may meet. Such reactions run where doses overlap, and are only analogues of those on a surface. The reaction was listed by rule, so the same pair may react faster in another way, and its molecules may never have been made. Each is taken as a monomer, though some, such as BH3 and many of Al's, dimerise. Formulas show which atoms are joined, and no multiple bonds.", "method": {"program": "PySCF 2.15.1, in Gaussian basis sets with density fitting. Elements beyond Kr have scalar-relativistic core potentials, and lighter ones no relativity.", "search": "The learned potential OrbMol-v2 searched each molecule's shapes, conformers and spins. It sought the path from random guesses with the bonds half made, and by drawing the free molecules together, and followed each saddle down on both sides. Isomers of one complex are taken to interconvert freely.", "structures": "The lowest few forms of each molecule and the lowest path's saddles were relaxed in ωB97X-D3(BJ), in def2-TZVP with def2-SVP on C and H. So were that path's intermediates, and the reactants' complex and the deepest one where the potential binds them by over 34 kJ/mol, in one whole spin. That functional also gave the harmonic vibrations (by finite differences), the dipoles, the Mayer bond orders and the Hirshfeld charges, whose free atoms are spherical, spin-restricted Hartree–Fock ones.", "energies": "Single points on those structures in def2-TZVPD, with no counterpoise correction. ωB97M-V is the main method, and each molecule has the spin that is lowest in it. Open shells are unrestricted, and so is a singlet saddle, pair's complex or molecule with a partly filled d shell, where ωB97X-D3(BJ) finds that lower. Those states were tested for stability only in that functional, from which the others start. The d⁰ molecules of Cr, Ru and Os were tested too, unless a doubt says otherwise, but are taken as open shells only where all four functionals prefer that by 8 kJ/mol or more, since exact exchange favours it. Other singlet molecules are restricted and untested. r²SCAN has no exact exchange, and usually puts barriers too low. Spin–orbit coupling is left out, but for the levels of free O, OH and halogen atoms, which are from separate first-order PBE0 runs in our DFT code.", "CCSD(T)": "On restricted Hartree–Fock orbitals with a frozen core, in def2-TZVPP, plus MP2's change on going to def2-QZVPP. It isn't extrapolated to a complete basis. Transition metals' outer s and p shells, and the d shells of Ga to Br and In to I, are correlated in these valence bases with no counterpoise correction, which overbinds their saddles and complexes (by up to 26 kJ/mol, or 39%, in a few tests in MP2).", "thermal_terms": "Ideal gases at 1 bar, of rigid rotors with unscaled harmonic vibrations, each in one conformer. The entropy of modes under about 100 cm⁻¹ is damped by Grimme's formula. All the methods share these terms.", "rates": "Transition-state theory from the free reactants over each saddle, with Eckart's tunnelling. That is in series with their meeting, as hard spheres 5 Å across, and with the products' parting, by detailed balance with such a meeting (or for a single product, with its falling apart at kT/h). They're forward rates, in the limit of high pressure, with any complex in a steady state. An error of 10 kJ/mol changes one eightfold at 300 °C. The shared entropies' error can be tenfold too, and isn't in the spread."}, "known_errors": ["Against measurements on small molecules, ωB97M-V missed three of our five marks. Its reaction enthalpies are off by 7 kJ/mol on average (8%) in 27 cases with no transition metal, which passed, and by 20 (24%) in 14 with one, which missed. Its 16 rates of abstraction are off threefold on average, which passed. Its 12 other rates are off twentyfold, and their changes between like cases by 106%, which missed. The worst are its only two of transition metals: Ti(NMe2)4 with NH3 is ten million times too slow, for no known reason, and Fe(CO)4 with H2, which changes spin, 20,000 times too fast. Its 20 activation energies are off by 7 kJ/mol (42%), which missed. In that order CCSD(T), which lacks that Ti case, is off by 6%, 16%, elevenfold, eightfold and 21%. Four more cases have no calculated rate. Nearly all the rates are of silanes and germanes, and none is of Mo, W, Ru, Rh or Ir, nor of an exchange between centres, a silylation, an addition to an oxo or a transfer of O.", "In 47 random cases with a rate, most of them small, a separate search from other random starts gave one over ten times higher in 1 (2%), by 300,000 times, and over ten times lower in 2.", "DFT refines only the potential's lowest saddle for a stage, unless that fails. "], "molecules": {"WOF2I2": {"spin": "singlet", "reacting_bonds": ["W–F 1.85 Å, order 1.02"], "charges_e": ["W +0.71"], "dipole_D": 0.74, "symmetry_number": 2}, "HI": {"spin": "singlet", "reacting_bonds": ["H–I 1.61 Å, order 0.99"], "dipole_D": 0.51, "symmetry_number": 1}, "WOFI3": {"spin": "singlet", "reacting_bonds": ["W–I 2.62 Å, order 1.10"], "charges_e": ["W +0.60"], "dipole_D": 1.1, "symmetry_number": 1}, "HF": {"spin": "singlet", "reacting_bonds": ["H–F 0.93 Å, order 0.97"], "dipole_D": 1.9, "symmetry_number": 1}}, "reaction_enthalpy_at_298_K_kJ_mol": {"ωB97M-V": 46.2, "PW6B95-D3(BJ)": 29.1, "PBE0-D3(BJ)": 27.1, "r²SCAN-D4": 47.1, "CCSD(T)": 24.7, "range": "22.4 kJ/mol, 64% of their mean size", "signs": "agree"}, "of_which_zero_point_kJ_mol": 5.4, "reaction_entropy_at_298_K_J_mol_K": 0.8, "ωB97M-V_reaction_free_energy_at_1_bar_kJ_mol": {"100 °C": 46.2, "200 °C": 46.7, "300 °C": 47.1, "400 °C": 47.7}, "paths": [{"whole_spin": "singlet", "tries": 192, "path": "The lowest found. A lower one may exist.", "stages": [{"saddle_between": "the reactants' complex and the products' complex, by descents in DFT", "imaginary_mode_cm-1": "686i", "enthalpy_over_the_free_reactants_at_298_K_kJ_mol": {"ωB97M-V": 73.1, "PW6B95-D3(BJ)": 59.1, "PBE0-D3(BJ)": 57.9, "r²SCAN-D4": 61.1, "CCSD(T)": 56.2, "range": "16.9 kJ/mol, 27% of their mean size", "signs": "agree"}, "of_which_zero_point_kJ_mol": -0.3, "entropy_at_298_K_J_mol_K": -146.6, "parting": ["W–F 2.07 Å, order 0.56", "H–I 1.72 Å, order 0.73"], "forming": ["W–I 2.94 Å, order 0.47", "H–F 1.42 Å, order 0.19"], "charge_on_the_first_reactants_atoms_e": -0.14, "structure_Å": "W 0.00 0.00 0.00; F 2.01 0.15 -0.51; F 0.28 1.82 0.30; I 0.22 -2.35 -1.13; I 0.37 -0.74 2.43; O -1.67 0.04 -0.11; I 0.29 1.06 -2.73; H 1.68 0.69 -1.78"}]}], "rates": {"°C": [100, 200, 300, 400], "log10_rate_constant_cm3_per_molecule_and_s": {"ωB97M-V": [-24.2, -22.0, -20.5, -19.4], "PW6B95-D3(BJ)": [-22.3, -20.4, -19.2, -18.3], "PBE0-D3(BJ)": [-22.1, -20.3, -19.1, -18.2], "r²SCAN-D4": [-22.5, -20.7, -19.4, -18.5], "CCSD(T)": [-21.9, -20.1, -19.0, -18.1], "range": [2.3, 1.9, 1.5, 1.3]}, "ωB97M-V_log10_chance_per_collision": [-14.6, -12.4, -10.9, -9.9], "ωB97M-V_limited_at_300_°C_by": "a saddle", "ωB97M-V_tunnelling_factor_at_the_highest_saddle": [1.4, 1.2, 1.1, 1.1]}, "run_times": ["search over shapes, conformers and spins, with the learned potential OrbMol-v2, 4 runs (2 to 6 atoms): 7 to 21 s each on 4 vCPUs (AMD EPYC, Intel Xeon).", "ωB97X-D3(BJ) relaxations and vibrations, and single points in four functionals, in PySCF, 2 runs (6 atoms): 621 to 679 s each on 8 vCPUs (AMD EPYC).", "ωB97X-D3(BJ) relaxations and vibrations, and single points in four functionals, in PySCF, 2 runs (2 atoms): 10 to 11 s each on 4 vCPUs (AMD EPYC).", "search for a reaction's path, with the learned potential OrbMol-v2, 2 runs (8 atoms): 196 to 296 s each on 16 vCPUs (AMD EPYC).", "ωB97X-D3(BJ) saddle search and vibrations, and single points in four functionals, in PySCF (8 atoms): 3,766 s on 8 vCPUs (Intel Xeon).", "CCSD(T) in a triple-zeta basis, and MP2 in that and a quadruple-zeta one, in PySCF (8 atoms): 3,951 s on 32 vCPUs (AMD EPYC).", "CCSD(T) in a triple-zeta basis, and MP2 in that and a quadruple-zeta one, in PySCF, 2 runs (6 atoms): 2,184 to 2,719 s each on 16 vCPUs (AMD EPYC, Intel Xeon).", "CCSD(T) in a triple-zeta basis, and MP2 in that and a quadruple-zeta one, in PySCF, 2 runs (2 atoms): 4 to 5 s each on 4 vCPUs (AMD EPYC)."]}